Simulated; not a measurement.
{"reaction": "HfF4 + SiCl3 → HfF3 + SiCl3F", "what": "Abstraction in the gas: SiCl3 takes F from Hf.", "about": "One reaction of two uncharged molecules in the gas. The first is a precursor for atomic layer or chemical vapour deposition, a fragment of one or the product of its earlier exchanges, and the other a co-reactant, etchant, by-product or radical that it may meet. Such reactions run where doses overlap, and are only analogues of those on a surface. The reaction was listed by rule, so the same pair may react faster in another way, and its molecules may never have been made. Each is taken as a monomer, though some, such as BH3 and many of Al's, dimerise. Formulas show which atoms are joined, and no multiple bonds.", "method": {"program": "PySCF 2.15.1, in Gaussian basis sets with density fitting. Elements beyond Kr have scalar-relativistic core potentials, and lighter ones no relativity.", "search": "The learned potential OrbMol-v2 searched each molecule's shapes, conformers and spins. It sought the path from random guesses with the bonds half made, and by drawing the free molecules together, and followed each saddle down on both sides. Isomers of one complex are taken to interconvert freely.", "structures": "The lowest few forms of each molecule and the lowest path's saddles were relaxed in ωB97X-D3(BJ), in def2-TZVP with def2-SVP on C and H. So were that path's intermediates, and the reactants' complex and the deepest one where the potential binds them by over 34 kJ/mol, in one whole spin. That functional also gave the harmonic vibrations (by finite differences), the dipoles, the Mayer bond orders and the Hirshfeld charges, whose free atoms are spherical, spin-restricted Hartree–Fock ones.", "energies": "Single points on those structures in def2-TZVPD, with no counterpoise correction. ωB97M-V is the main method, and each molecule has the spin that is lowest in it. Open shells are unrestricted, and so is a singlet saddle, pair's complex or molecule with a partly filled d shell, where ωB97X-D3(BJ) finds that lower. Those states were tested for stability only in that functional, from which the others start. The d⁰ molecules of Cr, Ru and Os were tested too, unless a doubt says otherwise, but are taken as open shells only where all four functionals prefer that by 8 kJ/mol or more, since exact exchange favours it. Other singlet molecules are restricted and untested. r²SCAN has no exact exchange, and usually puts barriers too low. Spin–orbit coupling is left out, but for the levels of free O, OH and halogen atoms, which are from separate first-order PBE0 runs in our DFT code.", "CCSD(T)": "On restricted Hartree–Fock orbitals with a frozen core, in def2-TZVPP, plus MP2's change on going to def2-QZVPP. It isn't extrapolated to a complete basis. Transition metals' outer s and p shells, and the d shells of Ga to Br and In to I, are correlated in these valence bases with no counterpoise correction, which overbinds their saddles and complexes (by up to 26 kJ/mol, or 39%, in a few tests in MP2).", "thermal_terms": "Ideal gases at 1 bar, of rigid rotors with unscaled harmonic vibrations, each in one conformer. The entropy of modes under about 100 cm⁻¹ is damped by Grimme's formula. All the methods share these terms.", "rates": "Transition-state theory from the free reactants over each saddle, with Eckart's tunnelling. That is in series with their meeting, as hard spheres 5 Å across, and with the products' parting, by detailed balance with such a meeting (or for a single product, with its falling apart at kT/h). They're forward rates, in the limit of high pressure, with any complex in a steady state. An error of 10 kJ/mol changes one eightfold at 300 °C. The shared entropies' error can be tenfold too, and isn't in the spread."}, "known_errors": ["Against measurements on small molecules, ωB97M-V missed three of our five marks. Its reaction enthalpies are off by 7 kJ/mol on average (8%) in 27 cases with no transition metal, which passed, and by 20 (24%) in 14 with one, which missed. Its 16 rates of abstraction are off threefold on average, which passed. Its 12 other rates are off twentyfold, and their changes between like cases by 106%, which missed. The worst are its only two of transition metals: Ti(NMe2)4 with NH3 is ten million times too slow, for no known reason, and Fe(CO)4 with H2, which changes spin, 20,000 times too fast. Its 20 activation energies are off by 7 kJ/mol (42%), which missed. In that order CCSD(T), which lacks that Ti case, is off by 6%, 16%, elevenfold, eightfold and 21%. Four more cases have no calculated rate. Nearly all the rates are of silanes and germanes, and none is of Mo, W, Ru, Rh or Ir, nor of an exchange between centres, a silylation, an addition to an oxo or a transfer of O.", "In 47 random cases with a rate, most of them small, a separate search from other random starts gave one over ten times higher in 1 (2%), by 300,000 times, and over ten times lower in 2.", "DFT refines only the potential's lowest saddle for a stage, unless that fails. "], "molecules": {"HfF4": {"spin": "singlet", "reacting_bonds": ["Hf–F 1.90 Å, order 0.98"], "charges_e": ["Hf +1.07"], "dipole_D": 0.01, "symmetry_number": 12}, "SiCl3": {"spin": "doublet", "dipole_D": 0.59, "symmetry_number": 3}, "HfF3": {"spin": "doublet", "charges_e": ["Hf +0.85"], "dipole_D": 0.02, "symmetry_number": 6}, "SiCl3F": {"spin": "singlet", "reacting_bonds": ["Si–F 1.58 Å, order 1.18"], "charges_e": ["Si +0.42"], "dipole_D": 0.54, "symmetry_number": 3}}, "reaction_enthalpy_at_298_K_kJ_mol": {"ωB97M-V": 12.0, "PW6B95-D3(BJ)": 22.0, "PBE0-D3(BJ)": 25.2, "r²SCAN-D4": 27.7, "CCSD(T)": 17.0, "range": "15.7 kJ/mol, 76% of their mean size", "signs": "agree"}, "of_which_zero_point_kJ_mol": 2.3, "reaction_entropy_at_298_K_J_mol_K": 3.5, "ωB97M-V_reaction_free_energy_at_1_bar_kJ_mol": {"100 °C": 11.1, "200 °C": 11.3, "300 °C": 11.6, "400 °C": 12.0}, "paths": [{"whole_spin": "doublet", "tries": 192, "path": "The lowest found. A lower one may exist.", "stages": [{"saddle_between": "an intermediate with both the old and the new bonds and the products' complex, by descents in DFT", "imaginary_mode_cm-1": "112i", "enthalpy_over_the_free_reactants_at_298_K_kJ_mol": {"ωB97M-V": 9.1, "PW6B95-D3(BJ)": 10.7, "PBE0-D3(BJ)": 22.5, "r²SCAN-D4": 15.2, "CCSD(T)": 18.9, "range": "13.4 kJ/mol, 88% of their mean size", "signs": "agree"}, "of_which_zero_point_kJ_mol": 2.2, "entropy_at_298_K_J_mol_K": -167.6, "parting": ["Hf–F 2.27 Å, order 0.29"], "forming": ["Si–F 1.74 Å, order 0.76"], "other_bonds_between_the_two": ["Hf–Cl 2.69 Å, order 0.38", "Hf–Cl 2.65 Å, order 0.41"], "charge_on_the_first_reactants_atoms_e": -0.14, "spin_on_them": 0.09, "structure_Å": "Hf 0.00 0.00 0.00; F 0.18 1.70 1.49; F -1.50 0.83 -0.82; F -0.79 -1.11 1.32; F 0.62 -1.24 -1.29; Cl 3.51 2.75 2.31; Si 1.82 2.20 1.18; Cl 1.57 1.94 -1.02; Cl 2.30 0.05 1.32"}], "lowest_complexes_found": [{"what": "the products' complex", "enthalpy_over_the_free_reactants_at_298_K_kJ_mol": {"ωB97M-V": -35.5, "PW6B95-D3(BJ)": -34.4, "PBE0-D3(BJ)": -21.5, "r²SCAN-D4": -30.7, "range": "14.0 kJ/mol, 46% of their mean size", "signs": "agree"}, "entropy_at_298_K_J_mol_K": -155.3, "parting": ["Hf–F 2.35 Å, order 0.22"], "forming": ["Si–F 1.67 Å, order 0.89"], "other_bonds_between_the_two": ["Hf–Cl 2.80 Å, order 0.28", "Hf–Cl 2.54 Å, order 0.61"], "charge_on_the_first_reactants_atoms_e": -0.13, "spin_on_them": 0.04}, {"what": "the reactants' complex", "enthalpy_over_the_free_reactants_at_298_K_kJ_mol": {"ωB97M-V": -22.7, "PW6B95-D3(BJ)": -22.3, "PBE0-D3(BJ)": -17.0, "r²SCAN-D4": -21.0, "range": "5.7 kJ/mol, 27% of their mean size", "signs": "agree"}, "entropy_at_298_K_J_mol_K": -140.5, "parting": ["Hf–F 1.94 Å, order 0.85"], "forming": ["Si–F 2.78 Å, order 0.06"], "other_bonds_between_the_two": ["Hf–Cl 2.87 Å, order 0.22"], "charge_on_the_first_reactants_atoms_e": -0.19, "spin_on_them": 0.03}]}], "rates": {"°C": [100, 200, 300, 400], "log10_rate_constant_cm3_per_molecule_and_s": {"ωB97M-V": [-16.5, -16.1, -15.9, -15.6], "PW6B95-D3(BJ)": [-16.8, -16.3, -16.0, -15.8], "PBE0-D3(BJ)": [-18.4, -17.6, -17.1, -16.7], "r²SCAN-D4": [-17.4, -16.8, -16.4, -16.1], "CCSD(T)": [-17.9, -17.2, -16.7, -16.4], "range": [1.9, 1.5, 1.2, 1.1]}, "ωB97M-V_log10_chance_per_collision": [-6.9, -6.6, -6.3, -6.1], "ωB97M-V_limited_at_300_°C_by": "a saddle", "ωB97M-V_tunnelling_factor_at_the_highest_saddle": [1.0, 1.0, 1.0, 1.0]}, "doubts": ["An open 5d shell has strong spin–orbit coupling, which is left out, and can move these energies by tens of kJ/mol.", "Some of these results are doubtful; see the notes after them."], "notes_on_the_results": {"doubts": ["In DFT the doublet path stops at an intermediate, and the rest of the way wasn't followed, so a higher saddle may have been missed."]}, "run_times": ["search over shapes, conformers and spins, with the learned potential OrbMol-v2, 4 runs (4 to 5 atoms): 12 to 20 s each on 4 vCPUs (AMD EPYC, Intel Xeon).", "ωB97X-D3(BJ) relaxations and vibrations, and single points in four functionals, in PySCF, 2 runs (5 atoms): 80 to 98 s each on 8 vCPUs (AMD EPYC).", "ωB97X-D3(BJ) relaxations and vibrations, and single points in four functionals, in PySCF (4 atoms): 217 s on 4 vCPUs (AMD EPYC).", "ωB97X-D3(BJ) relaxations and vibrations, and single points in four functionals, in PySCF (4 atoms): 138 s on 16 vCPUs (AMD EPYC).", "search for a reaction's path, with the learned potential OrbMol-v2, 2 runs (9 atoms): 190 to 236 s each on 16 vCPUs (AMD EPYC).", "ωB97X-D3(BJ) saddle search and vibrations, and single points in four functionals, in PySCF (9 atoms): 2,793 s on 16 vCPUs (AMD EPYC).", "ωB97X-D3(BJ) relaxation of a complex, its vibrations, and single points in four functionals, in PySCF, 2 runs (9 atoms): 942 to 962 s each on 16 vCPUs (AMD EPYC).", "CCSD(T) in a triple-zeta basis, and MP2 in that and a quadruple-zeta one, in PySCF (9 atoms): 14,112 s on 32 vCPUs (Intel Xeon).", "CCSD(T) in a triple-zeta basis, and MP2 in that and a quadruple-zeta one, in PySCF, 4 runs (4 to 5 atoms): 209 to 447 s each on 8 vCPUs (AMD EPYC)."]}